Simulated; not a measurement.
{"material": "Pm-3n V₃Ge(110) on Pnna BiTaO₄(110)", "family": "metals on semiconductors and insulators", "design": {"substrate": "BiTaO4", "film": "V3Ge", "fit": 1}, "method": "One abrupt interface between two stoichiometric slabs in vacuum, at 0 K, with the film strained to the substrate. Indices are on the axes of each space group's standard setting. Each crystal was relaxed beforehand in r²SCAN+rVV10 in VASP. The learned potential PET-MAD ranked its faces and endings, and with D3 chose the arrangement, and but for magnetic metals and some other magnets set the film's thinning and inner displacements and each slab's far face, which DFT holds as they are. r²SCAN+rVV10 in our DFT code (PAW, 480 eV, dipole correction) relaxed up to 6 Å on each side of the interface, and the same atoms of each slab alone, for up to three pairs of endings. The values are those of the pair with the highest work of separation less the cost of its two cuts, which is the potential's less what the bare slabs gain in DFT. Band edges are those of the unstrained bulk crystals in HSE06, plus any spin–orbit shift from r²SCAN in VASP, lined up by the atoms' potentials in each slab's middle, and followed to the interface along any field there.", "check_against_measurements": {"summary": "The barriers were compared with published measurements on 249 pairs, whatever face was measured and with a pair's two barriers related by its measured gap, and were 0.45 eV off for electrons and 0.53 for holes (root mean square), with the largest misses on wide gaps. Their differences between two substrates under one metal beat predicting none, though for electrons only narrowly without the gaps of over 5 eV, but those between two metals on one substrate didn't: they were 0.44 eV off against 0.38, though 70% of those measured at 0.2 eV or more had the right sign. The works were compared with those of 62 pairs, mostly from liquid drops on ceramics or glass and then raised by 28% (the median by which the solid metals' calculated surface energies exceed their liquids' measured surface tensions), and were 0.76 J/m² too high on average, most of all on nitrides, SiC and diamond, and their differences were worse than predicting none (1.04 against 0.54 J/m²). The dipole is unchecked. Where two metals' barriers were calculated to differ by 0.65 eV or more, the measured difference was typically a third of that, so a ranking of metals is the calculation's, and may not hold in real contacts. The 25 electron barriers that were calculated at 0.6 eV or less, with 1.5 eV or more for holes, were 0.5 eV too low on average. About a fifth of the library was added after this comparison: most of its magnets, ordered alloys and semimetals, every crystal of over 24 atoms, and those with Pr, Nd or a noble gas. Eleven electron barriers with those metals, seven of them Cr's, were then 0.77 eV off, or 0.43 without Cr on BN, which was 2.2 eV too low. Three more were stopped unfinished.", "properties": {"electron barrier": {"bar": "missed, with an error in a change of substrate of 0.63 eV, against a bar of 0.40 and 1.31 for predicting no change", "least_change_taken_as_resolved": "0.65 eV"}, "hole barrier": {"bar": "missed, with an error in a change of substrate of 0.80 eV, against a bar of 0.40 and 1.71 for predicting no change", "least_change_taken_as_resolved": "0.8 eV"}}, "failed": {"a barrier's change between two metals on one substrate": "an error of 0.44 eV, against a bar of 0.40 and 0.38 for predicting no change", "work of separation": "an error in a change of 1.04 J/m², against a bar of 0.45 and 0.54 for predicting no change"}}, "known_limit": "Against measurements of liquid metals on crystals with a gap, this method's works of separation did worse than predicting no change. They are those of ideal, clean faces, and can be many times the measured ones, above all on diamond, SiC and nitrides.", "warnings": ["V₃Ge is taken to have no magnetic order, and so has no spin here, whether or not r²SCAN would give it a moment.", "Nothing tests how far the two crystals would react in time, or whether this interface could be grown. Other faces, endings or oxygen contents can give very different values."], "caution": "Some of these results are doubtful; see the notes after them.", "substrate": {"formula": "BiTaO4", "space_group": "Pnna", "lattice_lengths_A": [5.634, 11.756, 4.963], "face": "(110)", "cells_in_the_ending": 1, "outer_planes_before_relaxing": "O, O at 0.3 Å, TaO at 1.0 Å, O at 1.2 Å (the cut goes through a plane of O₂, and leaves it partly filled, with O)", "on_the_relaxed_bare_face": "each element's outermost atom lies at a depth of 0.0 Å for O, 1.0 Å for Ta and 1.2 Å for Bi", "hse06_gap_eV": 4.21, "r2scan_rvv10_gap_without_spin_orbit_coupling_eV": 3.47, "spin_orbit_coupling_included": true, "bare_ionisation_energy_eV": 7.6, "bare_electron_affinity_eV": 3.38}, "film": {"formula": "V3Ge", "space_group": "Pm-3n", "lattice_lengths_A": [4.73, 4.73, 4.73], "face": "(110)", "cells_in_the_ending": 1, "outer_planes_before_relaxing": "V₂, V₂ at 0.8 Å, V₂ at 1.7 Å, Ge₂ at 2.5 Å", "on_the_relaxed_bare_face": "each element's outermost atom lies at a depth of 0.0 Å for V and 2.4 Å for Ge", "note": "The lattice lengths are the unstrained crystal's, and the bare levels the strained film's.", "bare_work_function_eV": 3.88}, "fit": "2 cells of V₃Ge(110) on 1 of BiTaO₄(110), with [001] along [001], in 64.7 Å² and 160 atoms; the film is strained by +4.9% and −2.5% in the plane and −0.5% along its normal", "values": {"electron_barrier_eV": 0.76, "hole_barrier_eV": 3.46, "work_of_separation_J_per_m2": 4.44, "shortest_distance_across_A": 1.89, "interface_dipole_eV": -0.26}, "standard_errors": {"work_of_separation_J_per_m2": 0.07, "electron_barrier_eV": 0.02, "hole_barrier_eV": 0.02, "interface_dipole_eV": 0.01, "shortest_distance_across_A": 0.03}, "definitions": {"electron_barrier_eV": "The substrate's conduction edge less the Fermi level.", "hole_barrier_eV": "The Fermi level less the substrate's valence edge.", "work_of_separation_J_per_m2": "The energy to part the interface into two relaxed slabs, with the film still strained.", "shortest_distance_across_A": "The shortest distance between an atom of the substrate and one of the film.", "interface_dipole_eV": "How far joining raises the film's levels against the substrate's, from where a common vacuum level puts them.", "standard_errors": "Rough allowances for tied endings, a field in a slab, charge in r²SCAN's bands or a semimetal's gap on the k-mesh. They aren't statistical, and leave out the method's own error."}, "search": ["the learned potential PET-MAD, with D3's dispersion, relaxed 64 placings of 6 pairs of endings, and has a work of separation of 4.63 J/m² for this one", "BiTaO₄ ends, before relaxing and in one cell of its face, in O, O at 0.3 Å, TaO at 1.0 Å, O at 1.2 Å (the cut goes through a plane of O₂, and leaves it partly filled, with O)", "V₃Ge ends, before relaxing and in one cell of its face, in V₂, V₂ at 0.8 Å, V₂ at 1.7 Å, Ge₂ at 2.5 Å"], "other_endings": ["in the same DFT with BiTaO₄ ending in O, O at 0.6 Å, O at 0.9 Å, Ta at 1.4 Å (the cut goes through a plane of TaO₂, and leaves it partly filled, with O), which ranks 0.01 J/m² behind: electron barrier 0.79 eV, hole barrier 3.42 eV, dipole −0.28 eV and work of separation 4.30 J/m², with a bare ionisation energy of 7.58 eV for BiTaO₄ and V–O nearest across (its joined cell's furthest atom, of O, moved 2.19 Å; less sure, for a rearranged joined cell, a rearranged bare slab and the start of a reaction or of mixing)", "another pair of endings ties with the first, in this ranking or in the potential's alone, so its values could have come first"], "bonding": "shortest distance across 1.89 Å (V–O, the film's atom first); contacts within 1.17 times their covalent radii and 0.7 Å of both atoms' shortest: V–O 23.2 per nm² at 1.89–2.32 Å, V–Bi 3.1 per nm² at 2.86–2.96 Å, V–Ta 1.5 per nm² at 3.17 Å", "structure": {"cell_A": [[4.963, 0.0, 0.0], [0.0, 13.036, 0.0], [0.0, 0.0, 48.0]], "symbols": "O O Ta O O Bi Bi O O Ta O O O O Ta O O Bi Bi O O Ta O O O O Ta O O Bi Bi O O Ta O O O O Ta O O Bi Bi O O Ta O O O O Ta O O Bi Bi O O Ta O O O O Ta O O Bi Bi O O Ta O O O O Ta O O Bi Bi O O Ta O O O O Ta O O Bi Bi O O Ta O O Ge Ge V V V V V V Ge Ge V V V V V V Ge Ge V V V V V V Ge Ge V V V V V V Ge Ge V V V V V V Ge Ge V V V V V V Ge Ge V V V V V V Ge Ge V V V V V V", "substrate_atoms": 96, "positions_from_the_learned_potential_A": [[2.7, 7.62, 7.12], [1.84, 4.82, 7.25], [1.72, 6.54, 8.11], [4.83, 0.6, 8.77], [0.59, 10.86, 8.39], [3.98, 9.54, 8.74], [1.26, 3.22, 8.48], [0.46, 7.76, 8.94], [0.27, 4.9, 9.34], [0.97, 12.4, 9.49], [2.77, 6.32, 9.63], [2.27, 0.75, 9.69], [2.89, 3.44, 9.81], [2.76, 11.02, 10.17], [3.81, 4.97, 10.63], [0.12, 12.28, 11.14], [4.61, 9.43, 10.88], [1.11, 7.98, 11.26], [3.62, 1.36, 11.09], [4.54, 6.52, 11.62], [4.84, 3.75, 11.75], [3.66, 10.9, 11.93], [2.44, 4.93, 12.16], [2.88, 12.61, 12.44], [2.0, 2.07, 12.49], [2.45, 9.7, 12.77], [1.24, 3.77, 13.09], [0.04, 10.88, 13.35], [0.44, 8.12, 13.45], [3.84, 6.7, 13.78], [1.36, 0.18, 13.78], [0.44, 5.27, 14.12], [0.04, 2.51, 14.22], [1.24, 9.62, 14.47], [2.45, 3.68, 14.78], [2.04, 11.36, 15.0], [2.92, 0.81, 15.1], [2.52, 8.5, 15.33], [3.72, 2.55, 15.64], [4.93, 9.66, 15.89], [4.52, 6.91, 15.99], [1.12, 5.48, 16.32], [3.6, 12.0, 16.32], [4.52, 4.05, 16.66], [4.93, 1.29, 16.76], [3.72, 8.41, 17.01], [2.52, 2.46, 17.32], [2.92, 10.14, 17.54], [2.04, 12.63, 17.65], [2.45, 7.28, 17.87], [1.24, 1.33, 18.18], [0.04, 8.44, 18.43], [0.44, 5.69, 18.53], [3.84, 4.26, 18.86], [1.36, 10.78, 18.86], [0.44, 2.83, 19.2], [0.04, 0.08, 19.3], [1.24, 7.19, 19.55], [2.45, 1.24, 19.86], [2.04, 8.93, 20.08], [2.92, 11.41, 20.19], [2.52, 6.06, 20.41], [3.72, 0.11, 20.72], [4.93, 7.23, 20.97], [4.52, 4.47, 21.07], [1.12, 3.04, 21.41], [3.6, 9.56, 21.41], [4.52, 1.62, 21.74], [4.93, 11.9, 21.84], [3.74, 6.01, 22.06], [2.44, 0.19, 22.41], [3.0, 7.75, 22.68], [2.29, 10.37, 22.87], [2.4, 4.8, 22.86], [1.24, 11.99, 23.22], [4.9, 5.79, 23.55], [0.57, 3.05, 23.75], [3.82, 1.74, 23.86], [1.63, 8.41, 24.26], [4.92, 13.03, 24.34], [0.16, 10.5, 24.23], [1.36, 4.82, 24.51], [2.34, 12.2, 24.94], [2.11, 6.43, 25.02], [2.99, 9.49, 25.58], [2.79, 3.7, 25.44], [3.81, 11.16, 25.37], [0.32, 4.63, 26.34], [4.05, 2.26, 27.9], [1.62, 0.64, 27.28], [0.95, 7.89, 27.61], [4.48, 11.8, 27.02], [3.85, 10.19, 28.78], [3.68, 4.03, 27.1], [2.73, 5.67, 27.38], [1.71, 3.23, 28.0], [1.39, 7.44, 40.88], [3.87, 4.16, 40.88], [3.87, 1.62, 40.24], [1.39, 3.47, 40.24], [2.63, 5.8, 39.32], [0.15, 5.8, 39.32], [3.87, 3.31, 38.51], [1.39, 1.77, 38.51], [1.39, 4.17, 37.7], [3.87, 7.42, 37.7], [3.87, 4.96, 36.9], [1.39, 6.64, 36.9], [2.63, 2.54, 36.05], [0.15, 2.54, 36.05], [3.87, 6.65, 35.21], [1.39, 4.95, 35.21], [1.39, 7.43, 34.39], [3.87, 4.17, 34.39], [3.88, 1.68, 33.55], [1.4, 3.37, 33.57], [2.61, 5.75, 32.78], [0.16, 5.76, 32.75], [3.94, 3.37, 31.88], [1.45, 1.67, 31.82], [1.44, 4.19, 31.09], [3.77, 7.35, 31.19], [3.95, 4.99, 30.19], [1.31, 6.61, 30.25], [2.78, 2.6, 29.48], [0.33, 2.59, 29.38], [3.61, 6.68, 28.68], [1.18, 5.02, 28.46], [1.39, 0.92, 40.88], [3.87, 10.68, 40.88], [3.87, 8.13, 40.24], [1.39, 9.98, 40.24], [2.63, 12.32, 39.32], [0.15, 12.32, 39.32], [3.87, 9.82, 38.51], [1.39, 8.29, 38.51], [1.39, 10.69, 37.7], [3.87, 0.9, 37.7], [3.87, 11.48, 36.9], [1.39, 0.12, 36.9], [2.63, 9.06, 36.05], [0.15, 9.06, 36.05], [3.87, 0.13, 35.21], [1.39, 11.47, 35.21], [1.39, 0.91, 34.39], [3.87, 10.69, 34.39], [3.86, 8.21, 33.64], [1.38, 9.93, 33.62], [2.64, 12.35, 32.71], [0.14, 12.35, 32.72], [3.82, 9.91, 31.96], [1.35, 8.22, 31.95], [1.37, 10.75, 31.12], [3.95, 0.9, 31.01], [3.8, 11.54, 30.2], [1.44, 0.04, 30.05], [2.58, 9.05, 29.6], [0.03, 9.03, 29.83], [4.07, 0.34, 28.42], [0.58, 11.15, 28.55]], "relaxed_positions_A": [[2.7, 7.62, 7.12], [1.84, 4.82, 7.25], [1.72, 6.54, 8.11], [4.83, 0.6, 8.77], [0.59, 10.86, 8.39], [3.98, 9.54, 8.74], [1.26, 3.22, 8.48], [0.46, 7.76, 8.94], [0.27, 4.9, 9.34], [0.97, 12.4, 9.49], [2.77, 6.32, 9.63], [2.27, 0.75, 9.69], [2.89, 3.44, 9.81], [2.76, 11.02, 10.17], [3.81, 4.97, 10.63], [0.12, 12.28, 11.14], [4.61, 9.43, 10.88], [1.11, 7.98, 11.26], [3.62, 1.36, 11.09], [4.54, 6.52, 11.62], [4.84, 3.75, 11.75], [3.66, 10.9, 11.93], [2.44, 4.93, 12.16], [2.88, 12.61, 12.44], [2.0, 2.07, 12.49], [2.45, 9.7, 12.77], [1.24, 3.77, 13.09], [0.04, 10.88, 13.35], [0.44, 8.12, 13.45], [3.84, 6.7, 13.78], [1.36, 0.18, 13.78], [0.44, 5.27, 14.12], [0.04, 2.51, 14.22], [1.24, 9.62, 14.47], [2.45, 3.68, 14.78], [2.04, 11.36, 15.0], [2.92, 0.81, 15.1], [2.52, 8.5, 15.33], [3.72, 2.55, 15.64], [4.93, 9.66, 15.89], [4.52, 6.91, 15.99], [1.12, 5.48, 16.32], [3.6, 12.0, 16.32], [4.52, 4.05, 16.66], [4.93, 1.29, 16.76], [3.72, 8.41, 17.01], [2.52, 2.46, 17.32], [2.92, 10.14, 17.54], [2.04, 12.63, 17.65], [2.45, 7.28, 17.87], [1.24, 1.33, 18.18], [0.04, 8.44, 18.43], [0.44, 5.69, 18.53], [3.84, 4.26, 18.86], [1.36, 10.78, 18.86], [0.44, 2.83, 19.2], [0.04, 0.08, 19.3], [1.24, 7.19, 19.55], [2.45, 1.24, 19.86], [2.04, 8.93, 20.08], [2.92, 11.41, 20.19], [2.52, 6.06, 20.41], [3.72, 0.11, 20.72], [4.93, 7.23, 20.97], [4.52, 4.47, 21.07], [1.12, 3.04, 21.41], [3.6, 9.56, 21.41], [4.52, 1.62, 21.74], [4.93, 11.9, 21.84], [3.74, 6.0, 22.11], [2.43, 0.19, 22.39], [3.02, 7.76, 22.69], [2.3, 10.39, 22.86], [2.41, 4.77, 22.84], [1.24, 11.98, 23.24], [4.92, 5.75, 23.55], [0.61, 3.03, 23.72], [3.82, 1.78, 23.85], [1.65, 8.42, 24.31], [4.84, 12.99, 24.34], [0.21, 10.5, 24.25], [1.41, 4.79, 24.56], [2.33, 12.26, 24.93], [2.18, 6.41, 24.96], [3.01, 9.56, 25.54], [2.83, 3.68, 25.45], [3.83, 11.24, 25.35], [0.34, 4.66, 26.31], [4.01, 2.3, 27.92], [1.59, 0.72, 27.28], [0.94, 7.91, 27.6], [4.49, 11.86, 27.0], [3.8, 10.2, 28.72], [3.7, 4.08, 27.15], [2.7, 5.69, 27.31], [1.64, 3.17, 28.0], [1.36, 7.46, 40.89], [3.84, 4.18, 40.89], [3.85, 1.64, 40.25], [1.36, 3.49, 40.25], [2.61, 5.82, 39.33], [0.12, 5.82, 39.33], [3.85, 3.33, 38.52], [1.36, 1.79, 38.52], [1.36, 4.19, 37.71], [3.84, 7.44, 37.71], [3.84, 4.98, 36.91], [1.36, 6.66, 36.91], [2.61, 2.56, 36.06], [0.12, 2.56, 36.06], [3.84, 6.67, 35.22], [1.36, 4.97, 35.22], [1.36, 7.45, 34.4], [3.85, 4.19, 34.4], [3.86, 1.7, 33.57], [1.38, 3.41, 33.6], [2.6, 5.79, 32.78], [0.11, 5.8, 32.76], [3.89, 3.41, 31.87], [1.4, 1.71, 31.82], [1.41, 4.23, 31.1], [3.75, 7.38, 31.18], [3.91, 5.02, 30.17], [1.32, 6.64, 30.24], [2.74, 2.63, 29.48], [0.27, 2.63, 29.43], [3.54, 6.71, 28.66], [1.21, 5.02, 28.43], [1.36, 0.94, 40.89], [3.84, 10.7, 40.89], [3.85, 8.15, 40.25], [1.36, 10.01, 40.25], [2.61, 12.34, 39.33], [0.12, 12.34, 39.33], [3.85, 9.84, 38.52], [1.36, 8.31, 38.52], [1.36, 10.71, 37.71], [3.84, 0.93, 37.71], [3.84, 11.5, 36.91], [1.36, 0.14, 36.91], [2.61, 9.08, 36.06], [0.12, 9.08, 36.06], [3.84, 0.15, 35.22], [1.36, 11.49, 35.22], [1.36, 0.93, 34.4], [3.85, 10.71, 34.4], [3.85, 8.21, 33.64], [1.36, 9.96, 33.63], [2.6, 12.37, 32.73], [0.1, 12.37, 32.73], [3.76, 9.91, 31.95], [1.3, 8.24, 31.92], [1.32, 10.78, 31.13], [3.89, 0.93, 31.03], [3.79, 11.55, 30.16], [1.35, 0.1, 30.07], [2.54, 9.09, 29.62], [-0.02, 9.09, 29.81], [4.04, 0.39, 28.39], [0.52, 11.19, 28.58]], "largest_force_eV_per_A": 0.062}, "notes_on_the_results": {"warnings": ["BiTaO₄'s bare levels, and so the dipole, are those of its partly filled plane, and may be far from a real surface's. So may the line-up, where the crystals hardly bond.", "The joined cell has rearranged, moving an atom of Bi in BiTaO₄ by 2.7 Å, and another search could end elsewhere.", "The crystals have begun to react or mix, and the values include that. These atoms have lost at least half of their shortest bonds to their own crystal, and are bonded to the other: 2 O of BiTaO₄ (from Bi to V), 2 Bi of BiTaO₄ (from O to V) and 1 O of BiTaO₄ (from Ta to V).", "Alone, the slab of BiTaO₄ has rearranged, moving an atom of O by 1.6 Å. Its bare levels are that slab's, and the work is measured against it."]}, "run_times": ["structure search with the learned potential PET-MAD and D3 (160 atoms): 779 s on 16 vCPUs (AMD EPYC).", "r²SCAN+rVV10 potentials and edges of a bulk crystal in our DFT code (24 atoms): 6 s on 16 vCPUs (AMD EPYC).", "HSE06 band edges of a bulk crystal in our DFT code (24 atoms): 16 s on 60 vCPUs (AMD EPYC).", "r²SCAN+rVV10 relaxation of a slab in our DFT code, 5 runs (64 to 160 atoms): 137 to 1,791 s each on 16 vCPUs (Intel Xeon).", "r²SCAN+rVV10 single point of a slab in our DFT code, 2 runs (160 atoms): 362 to 604 s each on 60 vCPUs (AMD EPYC, Intel Xeon).", "r²SCAN+rVV10 single point of a slab in our DFT code, 3 runs (64 to 96 atoms): 229 to 489 s each on 16 vCPUs (Intel Xeon)."]}